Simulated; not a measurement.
{"material": "I4/mcm TlSe(100) on P6₃/m LaBr₃(10-10)", "family": "junctions of semiconductors and insulators", "design": {"substrate": "LaBr3", "film": "TlSe", "fit": 1}, "method": "One abrupt interface between two stoichiometric slabs in vacuum, at 0 K, with the film strained to the substrate. Indices are on the axes of each space group's standard setting. Each crystal was relaxed beforehand in r²SCAN+rVV10 in VASP. The learned potential PET-MAD ranked its faces and endings, and with D3 chose the arrangement, and but for magnetic metals and some other magnets set the film's thinning and inner displacements and each slab's far face, which DFT holds as they are. r²SCAN+rVV10 in our DFT code (PAW, 480 eV, dipole correction) relaxed up to 6 Å on each side of the interface, and the same atoms of each slab alone, for up to three pairs of endings. The values are those of the pair with the highest work of separation less the cost of its two cuts, which is the potential's less what the bare slabs gain in DFT. Band edges are those of the unstrained bulk crystals in HSE06, plus any spin–orbit shift from r²SCAN in VASP, lined up by the atoms' potentials in each slab's middle, and followed to the interface along any field there.", "check_against_measurements": {"summary": "The valence offsets were compared with published measurements on 103 pairs, whatever face was measured, and the conduction offsets on 40, many of them derived from measured gaps. They were 0.91 and 0.93 eV off (root mean square). Half of the valence offsets were within 0.38 eV, but 19 missed by over 1 eV, and the worst by 3.9 eV. Sorted afterwards, those with a face that is said to be made neutral by a partly filled plane, or with a warning of a field, did no better than predicting no change, and those with a gap of over 6 eV were about 1.2 eV off. The work and the dipole are unchecked. About a fifth of the library was added after this comparison: most of its magnets, ordered alloys and semimetals, every crystal of over 24 atoms, and those with Pr, Nd or a noble gas.", "properties": {"valence offset": {"bar": "missed, with a mean error in a change of 0.92 eV, against a bar of 0.35 and 1.76 for predicting no change", "least_change_taken_as_resolved": "0.95 eV"}, "conduction offset": {"bar": "missed, with a mean error in a change of 0.70 eV, against a bar of 0.35 and 1.42 for predicting no change", "least_change_taken_as_resolved": "0.95 eV"}}}, "warnings": ["Spin–orbit coupling may close or invert TlSe's gap, which these edges don't allow for, so they may be out by a few tenths of an eV.", "Nothing tests how far the two crystals would react in time, or whether this interface could be grown. Other faces, endings or oxygen contents can give very different values."], "substrate": {"formula": "LaBr3", "space_group": "P6_3/m", "lattice_lengths_A": [7.973, 7.973, 4.515], "face": "(10-10)", "cells_in_the_ending": 1, "outer_planes_before_relaxing": "Br, LaBr at 1.6 Å, Br at 2.1 Å", "on_the_relaxed_bare_face": "each element's outermost atom lies at a depth of 0.0 Å for Br and 1.8 Å for La", "hse06_gap_eV": 4.4, "r2scan_rvv10_gap_without_spin_orbit_coupling_eV": 3.61, "spin_orbit_coupling_included": true, "bare_ionisation_energy_eV": 7.63, "bare_electron_affinity_eV": 3.23}, "film": {"formula": "TlSe", "space_group": "I4/mcm", "lattice_lengths_A": [8.043, 8.043, 7.039], "face": "(100)", "cells_in_the_ending": 1, "outer_planes_before_relaxing": "Se₂, Tl₄ at 1.4 Å, Se₂ at 2.9 Å", "on_the_relaxed_bare_face": "each element's outermost atom lies at a depth of 0.0 Å for Se and 1.4 Å for Tl", "note": "The lattice lengths are the unstrained crystal's, and the bare levels the strained film's.", "hse06_gap_eV": 0.52, "r2scan_rvv10_gap_without_spin_orbit_coupling_eV": 0.17, "spin_orbit_coupling_included": true, "bare_ionisation_energy_eV": 5.54, "bare_electron_affinity_eV": 5.01}, "fit": "2 cells of TlSe(100) on 3 of LaBr₃(10-10), with [010] along [1-210], in 108.0 Å² and 168 atoms; the film is strained by −0.9% and −3.8% in the plane and +2.3% along its normal", "values": {"valence_offset_eV": 1.91, "conduction_offset_eV": -1.97, "work_of_separation_J_per_m2": 0.27, "shortest_distance_across_A": 3.27, "interface_dipole_eV": -0.18, "alignment": "straddling (type I), with the lower conduction edge in TlSe and the higher valence edge in TlSe"}, "standard_errors": {}, "definitions": {"valence_offset_eV": "The film's valence edge less the substrate's.", "conduction_offset_eV": "The film's conduction edge less the substrate's.", "work_of_separation_J_per_m2": "The energy to part the interface into two relaxed slabs, with the film still strained.", "shortest_distance_across_A": "The shortest distance between an atom of the substrate and one of the film.", "interface_dipole_eV": "How far joining raises the film's levels against the substrate's, from where a common vacuum level puts them."}, "search": ["the learned potential PET-MAD, with D3's dispersion, relaxed 32 placings, and has a work of separation of 0.29 J/m² for this one", "LaBr₃ ends, before relaxing and in one cell of its face, in Br, LaBr at 1.6 Å, Br at 2.1 Å", "TlSe ends, before relaxing and in one cell of its face, in Se₂, Tl₄ at 1.4 Å, Se₂ at 2.9 Å"], "other_endings": [], "bonding": "shortest distance across 3.27 Å (Se–Br, the film's atom first); contacts within 1.17 times their covalent radii and 0.7 Å of both atoms' shortest: Se–La 1.9 per nm² at 3.40 Å", "structure": {"cell_A": [[0.0, 7.973, 0.0], [-13.545, 0.0, 0.0], [0.0, 0.0, 60.48]], "symbols": "Br Br La Br Br La Br Br Br Br La Br Br La Br Br Br Br La Br Br La Br Br Br Br La Br Br La Br Br Br Br La Br Br La Br Br Br Br La Br Br La Br Br Br Br La Br Br La Br Br Br Br La Br Br La Br Br Br Br La Br Br La Br Br Se Se Tl Tl Tl Tl Se Se Se Se Tl Tl Tl Tl Se Se Se Se Tl Tl Tl Tl Se Se Se Se Tl Tl Tl Tl Se Se Se Se Tl Tl Tl Tl Se Se Se Se Tl Tl Tl Tl Se Se Se Se Tl Tl Tl Tl Se Se Se Se Tl Tl Tl Tl Se Se Se Se Tl Tl Tl Tl Se Se Se Se Tl Tl Tl Tl Se Se Se Se Tl Tl Tl Tl Se Se Se Se Tl Tl Tl Tl Se Se", "substrate_atoms": 72, "positions_from_the_learned_potential_A": [[-7.9, 4.94, 7.92], [-7.9, 1.82, 9.39], [-5.64, 4.0, 9.7], [-5.64, 7.08, 10.0], [-7.9, 4.82, 11.66], [-7.9, 7.95, 11.94], [-5.65, 2.07, 12.18], [-5.64, 6.71, 13.65], [-7.9, 1.26, 14.84], [-7.9, 5.86, 16.3], [-5.64, 0.0, 16.54], [-5.64, 3.14, 16.9], [-7.9, 0.85, 18.49], [-7.9, 3.99, 18.84], [-5.64, 6.09, 19.08], [-5.64, 2.73, 20.55], [-7.9, 5.25, 21.74], [-7.87, 1.91, 23.28], [-5.64, 4.04, 23.49], [-5.64, 7.14, 23.92], [-7.9, 4.88, 25.45], [-7.95, 0.04, 25.83], [-5.64, 2.14, 26.03], [-5.64, 7.13, 27.67], [-3.39, 4.94, 7.92], [-3.38, 1.82, 9.39], [-1.12, 4.0, 9.7], [-1.12, 7.08, 10.0], [-3.39, 4.82, 11.66], [-3.39, 7.95, 11.94], [-1.13, 2.07, 12.18], [-1.13, 6.71, 13.65], [-3.39, 1.26, 14.84], [-3.39, 5.86, 16.3], [-1.13, 0.0, 16.54], [-1.13, 3.14, 16.9], [-3.39, 0.85, 18.49], [-3.39, 3.99, 18.84], [-1.13, 6.09, 19.08], [-1.13, 2.73, 20.55], [-3.39, 5.25, 21.74], [-3.41, 1.91, 23.28], [-1.15, 3.99, 23.41], [-1.22, 7.14, 23.69], [-3.38, 4.88, 25.45], [-3.34, 0.04, 25.82], [-1.03, 2.09, 25.96], [-0.9, 6.71, 27.29], [-12.42, 4.94, 7.92], [-12.42, 1.82, 9.39], [-10.16, 4.0, 9.7], [-10.15, 7.08, 10.0], [-12.42, 4.82, 11.66], [-12.42, 7.95, 11.94], [-10.16, 2.07, 12.18], [-10.16, 6.71, 13.65], [-12.42, 1.26, 14.84], [-12.42, 5.86, 16.3], [-10.16, 0.0, 16.54], [-10.16, 3.14, 16.9], [-12.42, 0.85, 18.49], [-12.42, 3.99, 18.84], [-10.16, 6.09, 19.08], [-10.16, 2.73, 20.55], [-12.42, 5.25, 21.74], [-12.42, 1.88, 23.08], [-10.13, 3.99, 23.41], [-10.06, 7.14, 23.69], [-12.42, 4.81, 25.22], [-12.42, 7.91, 25.42], [-10.26, 2.09, 25.96], [-10.39, 6.71, 27.29], [-2.25, 4.86, 52.56], [-12.4, 7.87, 52.55], [-0.57, 2.37, 50.95], [-3.95, 2.37, 50.95], [-0.55, 6.36, 51.19], [-3.94, 6.36, 51.19], [-2.24, 7.79, 49.63], [-12.4, 4.92, 49.63], [-12.4, 0.92, 48.46], [-2.24, 3.82, 48.46], [-3.93, 6.36, 46.98], [-0.55, 6.36, 46.97], [-3.93, 2.37, 46.98], [-0.55, 2.38, 46.97], [-12.4, 3.83, 45.48], [-2.24, 0.92, 45.48], [-2.24, 4.91, 44.35], [-12.4, 7.81, 44.35], [-0.55, 2.37, 42.86], [-3.93, 2.37, 42.86], [-0.55, 6.35, 42.86], [-3.93, 6.36, 42.86], [-2.24, 7.81, 41.37], [-12.4, 4.91, 41.37], [-12.4, 0.92, 40.24], [-2.24, 3.82, 40.24], [-3.93, 6.36, 38.75], [-0.55, 6.36, 38.75], [-3.93, 2.37, 38.75], [-0.55, 2.38, 38.75], [-12.4, 3.83, 37.25], [-2.24, 0.92, 37.25], [-2.24, 4.91, 36.12], [-12.4, 7.81, 36.13], [-0.55, 2.37, 34.63], [-3.93, 2.37, 34.63], [-0.55, 6.35, 34.63], [-3.93, 6.36, 34.63], [-2.23, 7.81, 33.16], [-12.4, 4.92, 33.14], [-12.4, 0.91, 31.76], [-2.11, 3.77, 31.97], [-3.93, 6.43, 30.67], [-0.55, 6.28, 30.56], [-4.0, 2.51, 30.56], [-0.58, 2.33, 30.24], [-12.41, 3.78, 28.85], [-2.54, 0.92, 29.06], [-9.02, 4.86, 52.56], [-5.63, 7.87, 52.55], [-7.34, 2.37, 50.95], [-10.72, 2.37, 50.95], [-7.32, 6.36, 51.19], [-10.71, 6.36, 51.19], [-9.01, 7.79, 49.63], [-5.63, 4.92, 49.63], [-5.63, 0.92, 48.46], [-9.02, 3.82, 48.46], [-10.71, 6.36, 46.98], [-7.32, 6.36, 46.97], [-10.71, 2.37, 46.98], [-7.32, 2.38, 46.97], [-5.62, 3.83, 45.48], [-9.01, 0.92, 45.48], [-9.02, 4.91, 44.35], [-5.63, 7.81, 44.35], [-7.32, 2.37, 42.86], [-10.71, 2.37, 42.86], [-7.32, 6.35, 42.86], [-10.71, 6.36, 42.86], [-9.01, 7.81, 41.37], [-5.62, 4.91, 41.37], [-5.63, 0.92, 40.24], [-9.02, 3.82, 40.24], [-10.71, 6.36, 38.75], [-7.32, 6.36, 38.75], [-10.71, 2.37, 38.75], [-7.32, 2.38, 38.75], [-5.62, 3.83, 37.25], [-9.01, 0.92, 37.25], [-9.02, 4.91, 36.12], [-5.63, 7.81, 36.13], [-7.32, 2.37, 34.63], [-10.71, 2.37, 34.63], [-7.32, 6.35, 34.63], [-10.71, 6.36, 34.63], [-9.02, 7.82, 33.16], [-5.62, 4.91, 33.17], [-5.62, 0.96, 32.09], [-9.13, 3.77, 31.97], [-10.69, 6.33, 30.57], [-7.31, 6.42, 30.66], [-10.68, 2.37, 30.25], [-7.26, 2.49, 30.56], [-5.63, 4.04, 29.2], [-8.74, 0.92, 29.07]], "relaxed_positions_A": [[-7.9, 4.94, 7.92], [-7.9, 1.82, 9.39], [-5.64, 4.0, 9.7], [-5.64, 7.08, 10.0], [-7.9, 4.82, 11.66], [-7.9, 7.95, 11.94], [-5.65, 2.07, 12.18], [-5.64, 6.71, 13.65], [-7.9, 1.26, 14.84], [-7.9, 5.86, 16.3], [-5.64, 0.0, 16.54], [-5.64, 3.14, 16.9], [-7.9, 0.85, 18.49], [-7.9, 3.99, 18.84], [-5.64, 6.09, 19.08], [-5.64, 2.73, 20.55], [-7.9, 5.25, 21.74], [-7.87, 1.91, 23.28], [-5.64, 4.04, 23.52], [-5.64, 7.15, 23.92], [-7.91, 4.88, 25.48], [-7.96, 0.05, 25.87], [-5.64, 2.16, 26.04], [-5.64, 7.12, 27.66], [-3.39, 4.94, 7.92], [-3.38, 1.82, 9.39], [-1.12, 4.0, 9.7], [-1.12, 7.08, 10.0], [-3.39, 4.82, 11.66], [-3.39, 7.95, 11.94], [-1.13, 2.07, 12.18], [-1.13, 6.71, 13.65], [-3.39, 1.26, 14.84], [-3.39, 5.86, 16.3], [-1.13, 0.0, 16.54], [-1.13, 3.14, 16.9], [-3.39, 0.85, 18.49], [-3.39, 3.99, 18.84], [-1.13, 6.09, 19.08], [-1.13, 2.73, 20.55], [-3.39, 5.25, 21.74], [-3.41, 1.91, 23.28], [-1.15, 3.99, 23.42], [-1.23, 7.14, 23.68], [-3.38, 4.88, 25.48], [-3.33, 0.05, 25.86], [-1.01, 2.11, 25.96], [-0.88, 6.71, 27.29], [-12.42, 4.94, 7.92], [-12.42, 1.82, 9.39], [-10.16, 4.0, 9.7], [-10.15, 7.08, 10.0], [-12.42, 4.82, 11.66], [-12.42, 7.95, 11.94], [-10.16, 2.07, 12.18], [-10.16, 6.71, 13.65], [-12.42, 1.26, 14.84], [-12.42, 5.86, 16.3], [-10.16, 0.0, 16.54], [-10.16, 3.14, 16.9], [-12.42, 0.85, 18.49], [-12.42, 3.99, 18.84], [-10.16, 6.09, 19.08], [-10.16, 2.73, 20.55], [-12.42, 5.25, 21.74], [-12.42, 1.87, 23.06], [-10.14, 3.99, 23.42], [-10.05, 7.14, 23.68], [-12.42, 4.8, 25.23], [-12.42, 7.9, 25.42], [-10.27, 2.11, 25.96], [-10.41, 6.71, 27.29], [-2.25, 4.85, 52.55], [-12.4, 7.86, 52.54], [-0.57, 2.36, 50.94], [-3.95, 2.36, 50.94], [-0.55, 6.35, 51.18], [-3.94, 6.35, 51.17], [-2.24, 7.78, 49.62], [-12.4, 4.92, 49.62], [-12.4, 0.92, 48.45], [-2.24, 3.81, 48.45], [-3.93, 6.35, 46.96], [-0.55, 6.35, 46.96], [-3.93, 2.36, 46.96], [-0.55, 2.37, 46.96], [-12.4, 3.82, 45.47], [-2.24, 0.91, 45.47], [-2.24, 4.9, 44.34], [-12.4, 7.8, 44.34], [-0.55, 2.37, 42.85], [-3.94, 2.36, 42.85], [-0.55, 6.35, 42.85], [-3.93, 6.36, 42.85], [-2.24, 7.8, 41.35], [-12.4, 4.9, 41.35], [-12.4, 0.91, 40.23], [-2.24, 3.82, 40.23], [-3.93, 6.35, 38.73], [-0.55, 6.35, 38.73], [-3.93, 2.36, 38.73], [-0.55, 2.37, 38.73], [-12.4, 3.82, 37.24], [-2.24, 0.91, 37.24], [-2.24, 4.9, 36.11], [-12.4, 7.8, 36.11], [-0.55, 2.37, 34.62], [-3.94, 2.36, 34.62], [-0.55, 6.35, 34.62], [-3.93, 6.36, 34.62], [-2.23, 7.82, 33.14], [-12.4, 4.9, 33.12], [-12.4, 0.89, 31.77], [-2.12, 3.78, 31.99], [-3.91, 6.41, 30.69], [-0.55, 6.28, 30.6], [-4.0, 2.49, 30.59], [-0.58, 2.34, 30.27], [-12.41, 3.81, 28.89], [-2.55, 0.93, 29.05], [-9.02, 4.85, 52.55], [-5.63, 7.86, 52.54], [-7.34, 2.36, 50.94], [-10.72, 2.36, 50.94], [-7.32, 6.35, 51.18], [-10.71, 6.35, 51.17], [-9.01, 7.78, 49.62], [-5.63, 4.92, 49.62], [-5.63, 0.92, 48.45], [-9.02, 3.81, 48.45], [-10.71, 6.35, 46.96], [-7.32, 6.35, 46.96], [-10.71, 2.36, 46.96], [-7.32, 2.37, 46.96], [-5.62, 3.82, 45.47], [-9.01, 0.91, 45.47], [-9.02, 4.9, 44.34], [-5.63, 7.8, 44.34], [-7.32, 2.37, 42.85], [-10.71, 2.36, 42.85], [-7.32, 6.35, 42.85], [-10.71, 6.36, 42.85], [-9.01, 7.8, 41.35], [-5.63, 4.9, 41.35], [-5.63, 0.91, 40.23], [-9.02, 3.82, 40.23], [-10.71, 6.35, 38.73], [-7.32, 6.35, 38.73], [-10.71, 2.36, 38.73], [-7.32, 2.37, 38.73], [-5.62, 3.82, 37.24], [-9.01, 0.91, 37.24], [-9.02, 4.9, 36.11], [-5.63, 7.8, 36.11], [-7.32, 2.37, 34.62], [-10.71, 2.36, 34.62], [-7.32, 6.35, 34.62], [-10.71, 6.36, 34.62], [-9.02, 7.82, 33.14], [-5.63, 4.9, 33.14], [-5.63, 0.92, 32.1], [-9.13, 3.78, 32.0], [-10.68, 6.32, 30.61], [-7.32, 6.4, 30.68], [-10.68, 2.36, 30.28], [-7.26, 2.47, 30.59], [-5.63, 4.04, 29.23], [-8.73, 0.93, 29.05]], "largest_force_eV_per_A": 0.07}, "run_times": ["structure search with the learned potential PET-MAD and D3 (168 atoms): 142 s on 16 vCPUs (Intel Xeon).", "r²SCAN+rVV10 potentials and edges of a bulk crystal in our DFT code, 2 runs (8 atoms): 8 to 18 s each on 16 vCPUs (AMD EPYC, Intel Xeon).", "HSE06 band edges of a bulk crystal in our DFT code, 2 runs (8 atoms): 10 s each on 16 vCPUs (AMD EPYC).", "r²SCAN+rVV10 relaxation of a slab in our DFT code, 3 runs (72 to 168 atoms): 36 to 376 s each on 16 vCPUs (AMD EPYC, Intel Xeon).", "r²SCAN+rVV10 single point of a slab in our DFT code, 3 runs (72 to 168 atoms): 50 to 376 s each on 16 vCPUs (AMD EPYC, Intel Xeon)."]}